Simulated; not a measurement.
{"formula": "SrSe2F10", "space_group": "C2/c", "property": "phonon spectrum", "method": {"name": "harmonic phonons by finite displacements in r²SCAN+rVV10", "program": "The DFT code for the forces and phonopy 4.13 for the interpolation, with our own scripts for the force constants and sums", "known_error": "In our tests of r²SCAN on insulators without moments, the highest optical frequency at Γ, without any longitudinal shift, was typically 1.3% from the measured one (91 crystals) and the entropy at 298 K 1.2% (62), with nine in ten within about 6 and 4%, but one soft polar mode was 30% too low."}, "notes": ["The force constants are from frozen waves at 6 distinct wavevectors, on a superlattice that is at least 9 Å across.", "The LO–TO splitting is from Born charges and ε∞ found by perturbation theory with r²SCAN.", "The optical frequencies at Γ are without the shift of the longitudinal modes.", "The sums over the modes are given whether or not the crystal survives to each temperature, and leave out anharmonicity and thermal expansion.", "An instability between the calculated wavevectors could be missed, as could a weak one to a uniform strain.", "The Debye temperature is that of a Debye spectrum with the same mean frequency, and can lie far from the usual one, which rests on the sound waves.", "The dispersion's lines are in the reciprocal axes of the conventional cell, and run from Γ up to the wave that doubles the primitive cell. A point with * is interpolated, which is least sure for the lowest branches, and can make a real mode imaginary. At ζ = 0 the longitudinal modes have their shift for that direction. On a superlattice under 10 Å across, a low mode with * can be off by half or more, as one was in our test of HfVGe. Here the interpolation may well make the lowest modes too soft.", "Wavevectors q are in the reciprocal axes of the conventional cell.", "The remaining notes are on the crystal's structure and ground state.", "The gap of a halide in r²SCAN+rVV10 is typically 25 to 35% too narrow, by our tests."], "caution": "Some of these results are doubtful; see the notes after them.", "values": {"has_imaginary_modes": false, "highest_frequency_cm-1": 670, "optical_frequencies_at_gamma_cm-1": [47, 52, 72, 72, 75, 78, 80, 81, 94, 94, 102, 105, 106, 111, 112, 119, 122, 128, 136, 142, 143, 147, 150, 153, 154, 164, 179, 205, 211, 212, 213, 229, 239, 248, 254, 257, 259, 260, 266, 270, 289, 297, 298, 313, 319, 326, 332, 332, 342, 378, 386, 393, 402, 402, 403, 406, 410, 422, 427, 435, 454, 465, 480, 481, 482, 489, 497, 532, 562, 574, 593, 636, 637, 645, 658], "highest_longitudinal_frequency_at_gamma_cm-1": 670, "frequencies_at_zone_boundary_cm-1": {"q = (1, 0, 0)": [24, 43, 47, 51, 53, 57, 60, 61, 78, 83, 88, 97, 97, 102, 105, 106, 110, 114, 118, 119, 122, 128, 130, 142, 146, 155, 168, 168, 170, 181, 204, 209, 213, 214, 235, 236, 242, 256, 257, 258, 260, 270, 278, 281, 292, 304, 313, 322, 327, 330, 355, 383, 384, 386, 392, 402, 402, 403, 409, 409, 422, 433, 444, 454, 469, 470, 481, 484, 486, 512, 546, 574, 585, 590, 636, 642, 650, 667], "q = (1, 0, 1/2)": [30, 30, 42, 42, 54, 54, 69, 69, 76, 76, 94, 94, 99, 99, 108, 108, 112, 112, 126, 126, 133, 133, 137, 137, 149, 149, 158, 158, 169, 169, 206, 206, 213, 213, 237, 237, 246, 246, 261, 261, 264, 264, 283, 283, 295, 295, 324, 324, 327, 327, 338, 338, 389, 389, 403, 403, 404, 404, 408, 408, 434, 434, 454, 454, 473, 473, 481, 481, 508, 508, 545, 545, 592, 592, 635, 635, 664, 664], "q = (0, 0, 1/2)": [34, 34, 40, 40, 57, 57, 66, 66, 80, 80, 87, 87, 103, 103, 107, 107, 114, 114, 128, 128, 133, 133, 139, 139, 148, 148, 158, 158, 172, 172, 205, 205, 215, 215, 234, 234, 247, 247, 258, 258, 267, 267, 285, 285, 293, 293, 319, 319, 327, 327, 368, 368, 381, 381, 402, 402, 405, 405, 407, 407, 426, 426, 462, 462, 478, 478, 484, 484, 491, 491, 568, 568, 594, 594, 641, 641, 659, 659], "q = (1/2, 1/2, 0)": [45, 62, 67, 71, 72, 76, 80, 81, 83, 90, 91, 98, 106, 106, 112, 115, 120, 123, 124, 129, 130, 136, 139, 146, 147, 150, 153, 158, 163, 166, 193, 198, 206, 210, 231, 232, 237, 242, 244, 244, 250, 260, 280, 280, 293, 301, 323, 335, 335, 344, 345, 354, 381, 393, 396, 401, 405, 407, 414, 415, 426, 426, 458, 464, 473, 474, 499, 507, 511, 542, 548, 554, 555, 558, 633, 639, 642, 653], "q = (1/2, 1/2, 1/2)": [54, 60, 64, 67, 75, 78, 79, 80, 85, 88, 98, 98, 103, 107, 107, 109, 119, 123, 127, 129, 134, 142, 142, 146, 148, 151, 153, 155, 158, 162, 195, 195, 204, 208, 234, 234, 238, 240, 242, 251, 252, 254, 285, 288, 288, 290, 328, 334, 342, 346, 346, 349, 388, 391, 398, 402, 402, 405, 414, 415, 424, 425, 459, 464, 473, 476, 497, 503, 524, 535, 549, 552, 553, 560, 634, 641, 642, 650]}, "dispersion_cm-1": {"(ζ, 0, 0)": {"ζ = 0": [0, 0, 0, 47, 52, 72, 72, 75, 78, 80, 81, 94, 94, 102, 106, 109, 112, 116, 119, 122, 128, 136, 143, 147, 150, 150, 153, 154, 164, 186, 205, 212, 213, 213, 229, 239, 248, 254, 257, 259, 260, 266, 270, 289, 297, 299, 314, 319, 326, 332, 342, 378, 380, 392, 393, 402, 402, 403, 407, 410, 422, 427, 444, 454, 465, 480, 482, 485, 489, 497, 562, 574, 590, 593, 636, 645, 648, 658], "ζ = 1/2*": [16, 23, 33, 51, 53, 64, 67, 73, 78, 79, 86, 93, 96, 103, 106, 108, 110, 111, 121, 123, 126, 135, 138, 139, 147, 153, 162, 162, 168, 184, 205, 211, 213, 213, 232, 237, 245, 255, 256, 259, 260, 268, 273, 286, 294, 302, 313, 321, 326, 332, 349, 380, 380, 390, 392, 402, 402, 403, 408, 410, 422, 429, 444, 454, 466, 477, 480, 485, 486, 507, 554, 574, 589, 590, 636, 643, 650, 663], "ζ = 1": [24, 43, 47, 51, 53, 57, 60, 61, 78, 83, 88, 97, 97, 102, 105, 106, 110, 114, 118, 119, 122, 128, 130, 142, 146, 155, 168, 168, 170, 181, 204, 209, 213, 214, 235, 236, 242, 256, 257, 258, 260, 270, 278, 281, 292, 304, 313, 322, 327, 330, 355, 383, 384, 386, 392, 402, 402, 403, 409, 409, 422, 433, 444, 454, 469, 470, 481, 484, 486, 512, 546, 574, 585, 590, 636, 642, 650, 667]}, "(0, ζ, 0)": {"ζ = 0": [0, 0, 0, 47, 52, 72, 72, 75, 78, 80, 81, 94, 98, 102, 105, 108, 111, 119, 122, 122, 128, 136, 142, 143, 147, 153, 154, 163, 164, 179, 205, 211, 212, 213, 229, 239, 247, 254, 257, 259, 261, 266, 271, 289, 297, 298, 313, 319, 332, 332, 334, 342, 386, 393, 397, 402, 402, 406, 410, 410, 422, 435, 453, 454, 465, 480, 481, 484, 489, 532, 562, 574, 576, 597, 637, 645, 653, 658], "ζ = 1/2*": [46, 59, 67, 72, 74, 75, 81, 81, 82, 90, 92, 97, 105, 107, 113, 115, 121, 121, 126, 128, 129, 138, 139, 144, 148, 152, 153, 160, 160, 167, 193, 198, 206, 210, 229, 234, 239, 239, 241, 247, 250, 259, 280, 280, 293, 301, 323, 333, 340, 340, 345, 354, 381, 393, 396, 402, 405, 407, 414, 415, 426, 426, 457, 464, 472, 475, 500, 502, 516, 541, 548, 552, 555, 560, 634, 637, 645, 653], "ζ = 1": [24, 43, 47, 51, 53, 57, 60, 61, 78, 83, 88, 97, 97, 102, 105, 106, 110, 114, 118, 119, 122, 128, 130, 142, 146, 155, 168, 168, 170, 181, 204, 209, 213, 214, 235, 236, 242, 256, 257, 258, 260, 270, 278, 281, 292, 304, 313, 322, 327, 330, 355, 383, 384, 386, 392, 402, 402, 403, 409, 409, 422, 433, 444, 454, 469, 470, 481, 484, 486, 512, 546, 574, 585, 590, 636, 642, 650, 667]}, "(0, 0, ζ)": {"ζ = 0": [0, 0, 0, 47, 52, 72, 72, 77, 78, 80, 82, 94, 94, 102, 105, 106, 112, 119, 122, 128, 136, 136, 143, 147, 147, 150, 153, 154, 164, 180, 205, 212, 212, 213, 229, 239, 247, 254, 259, 259, 260, 266, 270, 289, 297, 299, 318, 319, 326, 332, 342, 368, 378, 393, 402, 402, 402, 403, 410, 414, 422, 427, 454, 465, 477, 480, 482, 485, 489, 497, 562, 574, 593, 594, 636, 645, 658, 660], "ζ = 1/4*": [18, 21, 27, 44, 56, 61, 68, 75, 79, 81, 81, 93, 103, 103, 105, 106, 110, 123, 124, 124, 136, 137, 140, 142, 145, 152, 153, 160, 167, 176, 204, 208, 214, 214, 230, 237, 247, 251, 257, 260, 264, 267, 275, 290, 293, 297, 317, 323, 323, 331, 352, 369, 378, 392, 400, 403, 403, 404, 409, 411, 424, 427, 457, 464, 475, 481, 483, 486, 487, 495, 564, 573, 593, 594, 638, 644, 658, 660], "ζ = 1/2": [34, 34, 40, 40, 57, 57, 66, 66, 80, 80, 87, 87, 103, 103, 107, 107, 114, 114, 128, 128, 133, 133, 139, 139, 148, 148, 158, 158, 172, 172, 205, 205, 215, 215, 234, 234, 247, 247, 258, 258, 267, 267, 285, 285, 293, 293, 319, 319, 327, 327, 368, 368, 381, 381, 402, 402, 405, 405, 407, 407, 426, 426, 462, 462, 478, 478, 484, 484, 491, 491, 568, 568, 594, 594, 641, 641, 659, 659]}}, "density_of_states": {"bin_width_cm-1": 40, "percent_of_modes": [2, 8, 12, 14, 4, 7, 8, 5, 7, 4, 9, 5, 4, 3, 3, 2, 3]}, "mean_frequency_cm-1": 282, "mean_frequency_by_element_cm-1": {"Sr": 112, "Se": 264, "F": 303}, "debye_temperature_of_the_mean_frequency_K": 541, "widest_gap_cm-1": 13, "branch_groups": [{"branches": 30, "range_cm-1": [0, 185], "kinetic_energy_percent": {"F": 60, "Se": 20, "Sr": 19}}, {"branches": 4, "range_cm-1": [193, 216], "kinetic_energy_percent": {"F": 94}}, {"branches": 12, "range_cm-1": [229, 305], "kinetic_energy_percent": {"F": 97}}, {"branches": 28, "range_cm-1": [313, 617], "kinetic_energy_percent": {"F": 83, "Se": 17}}, {"branches": 4, "range_cm-1": [630, 670], "kinetic_energy_percent": {"F": 82, "Se": 18}}], "zero_point_energy_meV_per_atom": 52.4, "vibrational_free_energy_meV_per_atom": {"50 K": 52, "100 K": 49, "200 K": 36, "298 K": 13, "600 K": -93, "1000 K": -292}, "vibrational_entropy_J_per_K_mol_atoms": {"50 K": 2.8, "100 K": 8.1, "200 K": 17.8, "298 K": 25.5, "600 K": 41.2, "1000 K": 53.6}, "isochoric_heat_capacity_J_per_K_mol_atoms": {"50 K": 5.0, "100 K": 10.6, "200 K": 17.5, "298 K": 20.8, "600 K": 23.7, "1000 K": 24.5}, "isochoric_specific_heat_at_298_K_J_per_g_K": 0.62, "mean_on_site_force_constant_N_per_m": {"Sr": 80, "Se": 497, "F": 134}, "rms_displacement_along_one_axis_at_298_K_Å": null, "rms_displacement_along_one_axis_at_0_K_Å": null, "rms_displacement_by_axis_at_298_K_Å": null}, "structure": {"cell": {"a": 16.661, "b": 4.523, "c": 9.712, "beta": 112.51}, "sites": [["Sr", "4e", 0, 0.0637, 0.25], ["Se", "8f", 0.1533, 0.4407, 0.5654], ["F", "8f", 0.0574, 0.2486, 0.5477], ["F", "8f", 0.0719, 0.4187, 0.8693], ["F", "8f", 0.1092, 0.2809, 0.1559], ["F", "8f", 0.1661, 0.108, 0.462], ["F", "8f", 0.1996, 0.2537, 0.7385]], "relaxed_in": "r²SCAN+rVV10", "starting_structure": "a guess, made by putting other elements into a known structure and scaling its cell"}, "ground_state": {"method": "r²SCAN+rVV10", "program": "dft", "energy_above_hull_meV_per_atom": 0, "magnetic_order": "none"}, "notes_on_the_results": {"notes": ["No mode is imaginary at the wavevectors that were calculated. Between them the interpolation dips to 7i cm⁻¹ in a few modes, which is probably its own error.", "The zone's boundary is listed only where a wave doubles the cell. The softest mode there has 47% of its kinetic energy on F, 33% on Se and 21% on Sr, and moves the atoms mostly along c. F moves furthest.", "The displacements are unsettled and may be far off, and the sums at 50 to 200 K are less sure than the rest, since they rest on the longest waves, which the interpolation makes too soft."]}, "run_times": {"this_property": ["r²SCAN+rVV10 single point, 179 runs: from 12 s (26 atoms, 48 k-points) to 70 s (52 atoms, 24 k-points) on 16 vCPUs, summing to 95 min.", "r²SCAN DFPT permittivity and Born charges with their ground state (26 atoms, 36 k-points, further k-points of its own for the field's response): 27 s on 16 vCPUs (Intel Xeon).", "phonopy, phonon spectrum and thermal properties from given force constants (26 atoms): 14 s on 4 vCPUs (AMD EPYC).", "phonopy, phonon density of states from given force constants (26 atoms): 6 s on 4 vCPUs (AMD EPYC).", "phonopy, phonon dispersion from given force constants (26 atoms): 1 s on 4 vCPUs (AMD EPYC).", "Together these used 26 vCPU-hours."]}}